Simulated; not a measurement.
{"formula": "Ag2PO4", "space_group": "Fddd", "property": "band gap", "method": {"name": "HSE06, without phonons or spin–orbit coupling", "program": "dft", "known_error": "In our tests HSE06 and r²SCAN disagreed on which magnets are half-metals, as on Co₂MnSi and Co₂FeSi, and we have no test of one spin's gap against measurement."}, "notes": ["HSE06 exaggerates a metal's splitting of the spins, and can make a half-metal of one that really has no such gap, or no moments.", "The calculation keeps the crystal's symmetry, so it could miss a gap that needs orbitals or charges to order, or atoms to pair.", "The remaining notes are on the crystal's structure and ground state.", "Without a U, r²SCAN can turn an insulating oxide or halide with moments into a metal.", "r²SCAN can give a metal moments that are too large, or that the real one lacks, and can choose the wrong order."], "values": {"band_gap_eV": 0.0, "gap_of_one_spin_eV": 3.67, "sizes_of_the_largest_moments_within_atomic_spheres_μB": {"Ag": 0.26, "O": 0.1}}, "structure": {"origin_choice": 2, "cell": {"a": 5.705, "b": 10.519, "c": 11.965}, "sites": [["Ag", "16f", 0.125, 0.4369, 0.125], ["P", "8a", 0.125, 0.125, 0.125], ["O", "32h", 0.0272, 0.2873, 0.4493]], "relaxed_in": "r²SCAN", "starting_structure": "a guess, made by putting other elements into another crystal's structure, and relaxing or resizing it with learned potentials"}, "ground_state": {"method": "r²SCAN", "program": "dft", "energy_above_hull_meV_per_atom": 0, "band_gap_eV": 0.0, "magnetic_order": "ferromagnetic"}, "notes_on_the_results": {"notes": ["The valence and conduction bands overlap, by at least 0.30 eV.", "It is a half-metal in HSE06: the majority spin has a gap of 3.67 eV, with the Fermi level about 0.7 eV above the gap's lower edge.", "In r²SCAN it is a half-metal too."]}, "run_times": {"this_property": ["HSE06 single point with band energies (14 atoms, 5×5×5 k-mesh, bands at 13 k-points, spin-polarised): 73 s on 16 vCPUs (AMD EPYC).", "PBEsol+U single point (14 atoms, 3×3×3 k-mesh, spin-polarised): 6 s on 4 vCPUs (AMD EPYC).", "HSE06 single point (14 atoms, 5×5×5 k-mesh, spin-polarised): 37 s on 16 vCPUs (AMD EPYC).", "Together these used 30 vCPU-minutes."]}}